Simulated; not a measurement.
{"series": "Adsorption of NHx on fluorinated bixbyite Y₂O₃(111), with 3.1 bridging F per nm²", "what_changes": "the number of H", "about": "These values are gathered from the members' own records, and the series may have further members that aren't given here. A pair of members is compared in the methods that have both. The methods disagree on it if two put it in opposite orders, each by more than any stated margin, and it's otherwise too close to tell if one is within that margin. Signs are counted likewise. A percentage is null where the mean size is within the margin. Agreement between methods doesn't show that they're right.", "quantities": [{"quantity": "adsorption energy, in eV", "methods_and_checks": ["Plane-wave PAW DFT, with one adsorbate in a periodic slab's cell. A learned potential proposed the poses, r²SCAN+rVV10 relaxed the best, and the other functionals took its lowest structure, which they relaxed again on metals and left as it was elsewhere, so another form may be lower in them. Each value is for the lowest structure found in which the adsorbate stays whole, counted from the clean slab and the free adsorbate, and is negative for binding. A member that reacted in every start, or in effect in its lowest structure, is missing. Reactions weren't searched for and no barrier was calculated, so a member with no remark on a lower product may be only metastable too. Members can also differ in their cell, as each one's coverage shows, and unlike surfaces in their slab's thickness and in how fully they're ended."], "members": [{"member": "N", "note": "0.5 per nm²; N bonded to the surface's Y at 2.29 Å, with 1 Y–O bond of the slab opened; its class is unchecked against measurements", "r²SCAN+rVV10": -1.87, "rev-vdW-DF2": -2.18, "RPBE-D3": -1.9, "HSE06-D3": -1.9, "ωB97M-V": -1.75}, {"member": "NH2", "note": "0.5 per nm²; N bonded to the surface's Y at 2.43 Å; its class is unchecked against measurements", "r²SCAN+rVV10": -0.9, "rev-vdW-DF2": -0.94, "RPBE-D3": -0.79, "HSE06-D3": -0.79, "ωB97M-V": -0.75}, {"member": "NH3", "note": "0.5 per nm²; N bonded to the surface's Y at 2.54 Å, hydrogen-bonded; its class is unchecked against measurements", "r²SCAN+rVV10": -1.03, "rev-vdW-DF2": -0.97, "RPBE-D3": -0.96, "HSE06-D3": -1.09, "ωB97M-V": -1.03}], "agreement": {"margin": 0.05, "all methods": {"on_each_member's_sign": {"agree": 3, "disagree": 0}, "on_each_pair's_order": {"agree": 2, "disagree": 0, "too_close_to_tell": 1}}, "rev-vdW-DF2 against r²SCAN+rVV10": {"on_each_member's_sign": {"agree": 3, "disagree": 0}, "on_each_pair's_order": {"agree": 2, "disagree": 0, "too_close_to_tell": 1}, "mean_difference": -0.0967, "mean_absolute_difference_as_percent_of_the_mean_size": 10.8, "mean_absolute_difference_in_changes_between_members_as_percent_of_their_mean_size": 38.1}, "RPBE-D3 against r²SCAN+rVV10": {"on_each_member's_sign": {"agree": 3, "disagree": 0}, "on_each_pair's_order": {"agree": 3, "disagree": 0}, "mean_difference": 0.05, "mean_absolute_difference_as_percent_of_the_mean_size": 5.5, "mean_absolute_difference_in_changes_between_members_as_percent_of_their_mean_size": 14.4}, "HSE06-D3 against r²SCAN+rVV10": {"on_each_member's_sign": {"agree": 3, "disagree": 0}, "on_each_pair's_order": {"agree": 3, "disagree": 0}, "mean_difference": 0.00667, "mean_absolute_difference_as_percent_of_the_mean_size": 5.3, "mean_absolute_difference_in_changes_between_members_as_percent_of_their_mean_size": 17.5}, "ωB97M-V against r²SCAN+rVV10": {"on_each_member's_sign": {"agree": 3, "disagree": 0}, "on_each_pair's_order": {"agree": 3, "disagree": 0}, "mean_difference": 0.09, "mean_absolute_difference_as_percent_of_the_mean_size": 7.1, "mean_absolute_difference_in_changes_between_members_as_percent_of_their_mean_size": 15.5}}}]}